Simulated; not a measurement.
{"subject": "The ideal tensile strength of the Σ7 (321)[-111] symmetric tilt boundary of Mo (bcc)", "series": ["Tensile strength of grain boundaries in Mo (bcc): symmetric tilt about [-111]", "Tensile strength of grain boundaries in Mo (bcc): symmetric tilt about [11-2]", "Tensile strength of the Σ7 (321)[-111] symmetric tilt boundary in bcc crystals"], "method": "Plane-wave PAW DFT in VASP 6.6.1 (our patched build, which its runs name), at 0 K, without vibrations or spin–orbit coupling. A periodic bicrystal is stretched along its boundaries' normal, with its width held at the bulk's and no shear strain, and its atoms are relaxed at each step. The strength is the highest normal stress on that path. r²SCAN, PBEsol and RPBE each have a path of their own, on their own lattice and with their own random shaking. The cell is too small for a crack or a dislocation to start locally, so this is an ideal strength, far above a real one. The cell has 30 sites, is 2.7 Å across at its narrowest, and has two equivalent boundaries about 13 Å apart. Their starting form was proposed by a search on potentials, relaxed by DFT in our DFT code, and scaled to VASP's lattice. Strains count from that clean cell's height. The steps are of 3% strain, until the stress has fallen by a fifth, or for three steps after its highest. A bicrystal goes on past such a fall while it has slid more than it has opened, and for up to six steps after its highest while its stress is rising again. Two more, of 1.5% and 0.75%, then start from the highest point so far, and from any earlier peak that it fell a fifth from. Each step's start is shaken by 0.02 Å, and relaxed without symmetry, by an optimiser of ours, to 0.008 eV/Å, or until its stress is 30% under the highest. So a stress that is marked as not fully relaxed shows only where we stopped, and might have fallen to nothing. No test for saddles follows, and the highest point usually lies slightly past an instability. The perfect crystal is stretched along the same direction, but unshaken and in its smallest cell, so no slip or longer wave can lower its strength. The datasets are Mo_sv, the cutoff is 450 eV, and the Gaussian smearing is 0.15 eV. The bicrystal's mesh is 11×4×1. Stresses are corrected for the basis's own (Pulay) stress, which was found from the bulk's energies, and is +0.2 GPa in r²SCAN. The k-points that are listed for the lattice's runs are counted before the crystal's symmetry reduced them. The paths have no spin. r²SCAN's highest point is also solved from a start with parallel moments on its transition metals, though a rough first run in PBEsol can remove weak ones.", "known_errors": "In our tests, other shaking and a finer k-mesh changed 15 strengths of six boundaries by a median 2%, but one by over 10% (Cu with Bi), and moved Cu's stresses before the peak by up to 9% of its strength, and Al's by about 5%. Merely rerunning an Ir boundary that rearranges changed its strength by up to 12%. Doubling the cell's narrow side lowered the strength of Mo's Σ5 (310) by 11%, and made the Σ3 (111) of Mo and W give way sooner too, but didn't change that of NiAl's Σ5 (310). A second code, our DFT code, with the unstretched cell's height and shear relaxed, gave seven r²SCAN strengths from 5% lower to 0.5% higher. ", "lab_check": "Ideal strengths of grain boundaries have no lab check, as real ones fail from flaws at far lower stresses.", "the_perfect_crystal": {"strain_percent_and_stress_GPa": {"r²SCAN": [[0.0, -0.1], [3.0, 11.5], [6.0, 20.7], [9.0, 27.9], [12.0, 33.3], [15.0, 37.1], [18.0, 39.8], [21.0, 41.8], [24.0, 43.2], [27.0, 44.0], [30.0, 44.4], [33.0, 44.6], [33.75, 44.5], [34.5, 44.5], [36.0, 44.4], [39.0, 43.9], [42.0, 43.2]], "PBEsol": [[0.0, -0.2], [3.0, 11.8], [6.0, 21.1], [9.0, 28.2], [12.0, 33.8], [15.0, 37.8], [18.0, 40.5], [21.0, 42.6], [24.0, 44.0], [27.0, 44.9], [30.0, 45.4], [33.0, 45.6], [33.75, 45.5], [34.5, 45.5], [36.0, 45.4], [39.0, 44.9], [42.0, 44.1]], "RPBE": [[0.0, -0.2], [3.0, 10.5], [6.0, 18.7], [9.0, 25.1], [12.0, 30.0], [15.0, 33.4], [18.0, 35.7], [21.0, 37.5], [24.0, 38.7], [27.0, 39.4], [30.0, 39.7], [33.0, 39.8], [33.75, 39.8], [34.5, 39.7], [36.0, 39.6], [39.0, 39.1], [42.0, 38.4]]}, "strength_GPa": {"r²SCAN": 44.6, "PBEsol": 45.6, "RPBE": 39.8}, "r²SCAN_at_the_highest_stress": {"mean_sideways_stress_GPa": 29.6, "shear_stress_on_the_plane_GPa": 2.1}}, "the_boundary": {"strain_percent_and_stress_GPa": {"r²SCAN": [[0.0, 0.0], [3.0, 9.7], [6.0, 17.5], [9.0, 23.4], [9.75, 24.6], [10.5, 15.9, "not fully relaxed"], [12.0, 15.0, "not fully relaxed"]], "PBEsol": [[0.0, 0.5], [3.0, 10.1], [6.0, 18.1], [9.0, 24.1], [10.5, 26.1], [11.25, 23.4], [12.0, 21.9], [15.0, 15.9, "not fully relaxed"], [18.0, 15.4, "not fully relaxed"]], "RPBE": [[0.0, -0.2], [3.0, 8.7], [6.0, 15.8], [9.0, 21.1], [9.75, 21.9], [10.5, 19.5], [12.0, 17.1], [15.0, 14.2, "not fully relaxed"], [18.0, 13.6, "not fully relaxed"]]}, "strength_GPa": {"r²SCAN": 24.6, "PBEsol": 26.1, "RPBE": 21.9}, "r²SCAN_at_the_highest_stress": {"mean_sideways_stress_GPa": 14.8, "shear_stress_on_the_plane_GPa": 0.0}, "r²SCAN_structures": {"most_stretched_bond": {"atoms": "Mo–Mo", "length_A": {"at_0_percent": 2.82, "at_the_highest_stress": 3.19}, "its_nearer_atom_from_a_boundary_A": 0.8}, "roomiest_hole": {"at_0_percent": {"radius_to_the_nearest_nucleus_A": 2.0, "that_atom's_first_distance_from_a_boundary_A": 2}, "at_the_highest_stress": {"radius_to_the_nearest_nucleus_A": 2.3, "that_atom's_first_distance_from_a_boundary_A": 2}, "at_12_percent_not_fully_relaxed": {"radius_to_the_nearest_nucleus_A": 2.9, "that_atom's_first_distance_from_a_boundary_A": 1}}, "largest_sideways_slip_between_neighbours_A": {"at_the_highest_stress": 0.2, "at_12_percent_not_fully_relaxed": 1.3}}}, "result": {"strength_GPa": {"r²SCAN": 24.6, "PBEsol": 26.1, "RPBE": 21.9}, "change_from_the_perfect_crystal_percent": {"r²SCAN": -44.9, "PBEsol": -42.6, "RPBE": -44.9}, "agreement": "The methods span 16% of the highest strength. In r²SCAN, PBEsol and RPBE it's weaker than the perfect crystal."}, "structure": {"about": "The bicrystal at its highest stress, relaxed in r²SCAN, in Cartesian Å. Its boundaries began near 0.5 and 0.0 of its height.", "cell": [[2.732, 0.0, 0.0], [-0.911, 6.816, 0.0], [0.0, 0.0, 28.296]], "atoms": ["Mo 1.74 1.04 0.58", "Mo 0.87 3.63 1.29", "Mo -0.01 6.01 2.30", "Mo 0.00 1.66 3.21", "Mo 1.84 4.08 4.08", "Mo 0.94 6.53 5.01", "Mo 0.96 2.16 5.90", "Mo 0.07 4.59 6.81", "Mo 0.07 0.23 7.72", "Mo 1.91 2.67 8.63", "Mo 1.02 5.10 9.51", "Mo 1.01 0.73 10.46", "Mo 0.16 3.13 11.36", "Mo 1.93 5.60 12.15", "Mo 2.00 1.24 13.29", "Mo 0.09 5.79 14.72", "Mo 0.96 3.20 15.44", "Mo 1.84 0.82 16.45", "Mo 1.83 5.17 17.36", "Mo -0.01 2.75 18.23", "Mo 0.89 0.30 19.16", "Mo 0.87 4.67 20.05", "Mo 1.76 2.24 20.96", "Mo 1.76 6.60 21.87", "Mo -0.09 4.16 22.77", "Mo 0.81 1.73 23.66", "Mo 0.82 6.10 24.61", "Mo 1.67 3.70 25.51", "Mo -0.10 1.23 26.30", "Mo -0.17 5.59 27.44"]}, "run_times": ["r²SCAN stresses of the perfect crystal, for its lattice, in VASP (1 atoms): 109 s on 16 vCPUs (AMD EPYC).", "PBEsol stresses of the perfect crystal, for its lattice, in VASP (1 atoms): 48 s on 16 vCPUs (AMD EPYC).", "RPBE stresses of the perfect crystal, for its lattice, in VASP (1 atoms): 51 s on 16 vCPUs (AMD EPYC).", "r²SCAN relaxation in VASP, 7 runs (30 atoms): 863 to 3,762 s each on 32 vCPUs (AMD EPYC, Intel Xeon).", "r²SCAN single point from other starting moments in VASP (30 atoms): 594 s on 32 vCPUs (AMD EPYC).", "PBEsol relaxation in VASP, 9 runs (30 atoms): 391 to 841 s each on 32 vCPUs (AMD EPYC, Intel Xeon).", "RPBE relaxation in VASP, 9 runs (30 atoms): 310 to 1,373 s each on 32 vCPUs (AMD EPYC, Intel Xeon).", "r²SCAN relaxation in VASP, 17 runs (1 atoms): 83 to 173 s each on 16 vCPUs (AMD EPYC, Intel Xeon).", "r²SCAN single point from other starting moments in VASP (1 atoms): 238 s on 16 vCPUs (AMD EPYC).", "PBEsol relaxation in VASP, 17 runs (1 atoms): 28 to 60 s each on 16 vCPUs (AMD EPYC, Intel Xeon).", "RPBE relaxation in VASP, 17 runs (1 atoms): 35 to 71 s each on 16 vCPUs (AMD EPYC, Intel Xeon)."]}